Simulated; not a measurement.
{"series": "Wet etching by F⁻, with 3 further water molecules: Si(OH)–GeH₃, with SiH₃ or GeH₃ on the centre", "what_changes": "the number of GeH₃ groups on the centre", "about": "These values are gathered from the members' own records, and the series may have further members that aren't given here. A pair of members is compared in the methods that have both. The methods disagree on it if two put it in opposite orders, each by more than any stated margin, and it's otherwise too close to tell if one is within that margin. Signs are counted likewise. A percentage is null where the mean size is within the margin. Agreement between methods doesn't show that they're right.", "quantities": [{"quantity": "the free-energy barrier at 25 °C, in kJ/mol, as the largest rise from the separate reactants, their complex or an intermediate", "methods_and_checks": ["Each cluster is a free molecule, whose name gives the bond that breaks after a dash, or as atoms 1 and 2 of its SMILES, and one step's rate isn't a film's etch rate. The functionals' values are def2-TZVPD single points by PySCF 2.15.1, in SMD water unless another continuum is named, on B3LYP-D4's structures, which a learned potential proposed, and with B3LYP-D4's vibrations. Any CCSD(T) is Psi4 1.11's DLPNO, with MP2's correction to the basis limit and ωB97M-V's solvation. The separate reactants are the cluster alone, and the etchant with its waters, each at 1 mol/L but for water, which is pure. Every method's barrier is along the path whose top is the lowest found by ωB97M-V, though it may start from a minimum beside that path, and every method's highest free energy is on that same path, which needn't be the lowest by the other methods. These calculations missed their check against measurements. ωB97M-V's barriers are 13 kJ/mol (17%) off on average for molecules in water, and order 49 of 53 clearly different pairs rightly, but its differences are about as far off as the measured ones are large. Against films' etch rates it's 27 kJ/mol (30%) off for Si, Ge and their compounds, and 44 (54%) too low for metals' oxides. It orders only 24 of 35 clear pairs of films rightly, and wrongly makes nitride faster than silica in dilute HF, and Ge slower than Si in H₂O₂."], "members": [{"member": "Si(SiH₃)₂(OH)–GeH₃", "note": "Associative. Its record lists a doubt.", "ωB97M-V": 46.0, "PBE0-D3(BJ)": 53.6, "r²SCAN-D4": 46.4, "LC-ωPBE-D3(BJ)": 65.8, "ωB97M-V in C-PCM": 37.7}, {"member": "Si(GeH₃)(SiH₃)(OH)–GeH₃", "note": "Associative. Its record lists a doubt.", "ωB97M-V": 41.8, "PBE0-D3(BJ)": 50.1, "r²SCAN-D4": 41.8, "LC-ωPBE-D3(BJ)": 70.3, "ωB97M-V in C-PCM": 33.5}, {"member": "Si(GeH₃)₂(OH)–GeH₃", "note": "Associative.", "ωB97M-V": 43.9, "PBE0-D3(BJ)": 53.8, "r²SCAN-D4": 43.0, "LC-ωPBE-D3(BJ)": 71.9, "ωB97M-V in C-PCM": 35.1}], "agreement": {"margin": 4.0, "all methods": {"on_each_member's_sign": {"agree": 3, "disagree": 0}, "on_each_pair's_order": {"agree": 0, "disagree": 1, "too_close_to_tell": 2}}, "PBE0-D3(BJ) against ωB97M-V": {"on_each_member's_sign": {"agree": 3, "disagree": 0}, "on_each_pair's_order": {"agree": 0, "disagree": 0, "too_close_to_tell": 3}, "mean_difference": 8.6, "mean_absolute_difference_as_percent_of_the_mean_size": 19.6, "mean_absolute_difference_in_changes_between_members_as_percent_of_their_mean_size": null}, "r²SCAN-D4 against ωB97M-V": {"on_each_member's_sign": {"agree": 3, "disagree": 0}, "on_each_pair's_order": {"agree": 1, "disagree": 0, "too_close_to_tell": 2}, "mean_difference": -0.167, "mean_absolute_difference_as_percent_of_the_mean_size": 1.0, "mean_absolute_difference_in_changes_between_members_as_percent_of_their_mean_size": null}, "LC-ωPBE-D3(BJ) against ωB97M-V": {"on_each_member's_sign": {"agree": 3, "disagree": 0}, "on_each_pair's_order": {"agree": 0, "disagree": 1, "too_close_to_tell": 2}, "mean_difference": 25.4, "mean_absolute_difference_as_percent_of_the_mean_size": 57.9, "mean_absolute_difference_in_changes_between_members_as_percent_of_their_mean_size": null}, "ωB97M-V in C-PCM against ωB97M-V": {"on_each_member's_sign": {"agree": 3, "disagree": 0}, "on_each_pair's_order": {"agree": 1, "disagree": 0, "too_close_to_tell": 2}, "mean_difference": -8.47, "mean_absolute_difference_as_percent_of_the_mean_size": 19.3, "mean_absolute_difference_in_changes_between_members_as_percent_of_their_mean_size": null}}}, {"quantity": "the path's highest free energy above the separate reactants at 25 °C, in kJ/mol", "methods_and_checks": ["Each cluster is a free molecule, whose name gives the bond that breaks after a dash, or as atoms 1 and 2 of its SMILES, and one step's rate isn't a film's etch rate. The functionals' values are def2-TZVPD single points by PySCF 2.15.1, in SMD water unless another continuum is named, on B3LYP-D4's structures, which a learned potential proposed, and with B3LYP-D4's vibrations. Any CCSD(T) is Psi4 1.11's DLPNO, with MP2's correction to the basis limit and ωB97M-V's solvation. The separate reactants are the cluster alone, and the etchant with its waters, each at 1 mol/L but for water, which is pure. Every method's barrier is along the path whose top is the lowest found by ωB97M-V, though it may start from a minimum beside that path, and every method's highest free energy is on that same path, which needn't be the lowest by the other methods. These calculations missed their check against measurements. ωB97M-V's barriers are 13 kJ/mol (17%) off on average for molecules in water, and order 49 of 53 clearly different pairs rightly, but its differences are about as far off as the measured ones are large. Against films' etch rates it's 27 kJ/mol (30%) off for Si, Ge and their compounds, and 44 (54%) too low for metals' oxides. It orders only 24 of 35 clear pairs of films rightly, and wrongly makes nitride faster than silica in dilute HF, and Ge slower than Si in H₂O₂."], "members": [{"member": "Si(SiH₃)₂(OH)–GeH₃", "ωB97M-V": 46.0, "PBE0-D3(BJ)": 53.6, "r²SCAN-D4": 46.4, "LC-ωPBE-D3(BJ)": 65.8, "ωB97M-V in C-PCM": 37.7}, {"member": "Si(GeH₃)(SiH₃)(OH)–GeH₃", "ωB97M-V": 41.8, "PBE0-D3(BJ)": 50.1, "r²SCAN-D4": 41.8, "LC-ωPBE-D3(BJ)": 70.3, "ωB97M-V in C-PCM": 33.5}, {"member": "Si(GeH₃)₂(OH)–GeH₃", "ωB97M-V": 43.9, "PBE0-D3(BJ)": 53.8, "r²SCAN-D4": 43.0, "LC-ωPBE-D3(BJ)": 71.9, "ωB97M-V in C-PCM": 35.1}], "agreement": {"margin": 4.0, "all methods": {"on_each_member's_sign": {"agree": 3, "disagree": 0}, "on_each_pair's_order": {"agree": 0, "disagree": 1, "too_close_to_tell": 2}}, "PBE0-D3(BJ) against ωB97M-V": {"on_each_member's_sign": {"agree": 3, "disagree": 0}, "on_each_pair's_order": {"agree": 0, "disagree": 0, "too_close_to_tell": 3}, "mean_difference": 8.6, "mean_absolute_difference_as_percent_of_the_mean_size": 19.6, "mean_absolute_difference_in_changes_between_members_as_percent_of_their_mean_size": null}, "r²SCAN-D4 against ωB97M-V": {"on_each_member's_sign": {"agree": 3, "disagree": 0}, "on_each_pair's_order": {"agree": 1, "disagree": 0, "too_close_to_tell": 2}, "mean_difference": -0.167, "mean_absolute_difference_as_percent_of_the_mean_size": 1.0, "mean_absolute_difference_in_changes_between_members_as_percent_of_their_mean_size": null}, "LC-ωPBE-D3(BJ) against ωB97M-V": {"on_each_member's_sign": {"agree": 3, "disagree": 0}, "on_each_pair's_order": {"agree": 0, "disagree": 1, "too_close_to_tell": 2}, "mean_difference": 25.4, "mean_absolute_difference_as_percent_of_the_mean_size": 57.9, "mean_absolute_difference_in_changes_between_members_as_percent_of_their_mean_size": null}, "ωB97M-V in C-PCM against ωB97M-V": {"on_each_member's_sign": {"agree": 3, "disagree": 0}, "on_each_pair's_order": {"agree": 1, "disagree": 0, "too_close_to_tell": 2}, "mean_difference": -8.47, "mean_absolute_difference_as_percent_of_the_mean_size": 19.3, "mean_absolute_difference_in_changes_between_members_as_percent_of_their_mean_size": null}}}]}